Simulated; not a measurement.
{"property": "the segregation of a surface solute to a step, and its effect on the step's energy", "crystal": "fcc Rh", "terrace": "(111)", "step": "the B step (close-packed, with a triangular microfacet)", "guest": "Ag", "series": ["Solutes at the B step (close-packed, with a triangular microfacet) on Rh(111), by the guest", "Ag as a solute at steps, by the surface and its step"], "method": "Plane-wave PAW DFT in VASP 6.6.1, in r²SCAN+rVV10, PBEsol and RPBE, with the datasets Rh and Ag (made for PBE), a cutoff of 400 eV and 0.3 eV of first-order Methfessel–Paxton smearing, from which the energies are extrapolated to none. In rVV10, b is 11.95. PBEsol relaxed the atoms, keeping their symmetry, until no force passed 0.019 eV/Å, with rough real-space projectors and 8 k-points in the whole zone. Each method's energy is a single point on that structure, stretched to the method's own bulk lattice, on 18 k-points in PBEsol and as dense a mesh in the others. The runs have no spin. There is no spin–orbit, zero-point or thermal term. No reconstruction was tried, though some real faces and edges have one. The slab is a (332) vicinal face of 81 atoms, about 5 layers thick with its lowest 39 atoms held, whose terraces are 12.3 Å wide. It has one guest in each 8.0 Å along the steps. All sites share that cell and k-mesh, and the single points have a dipole correction.", "definitions": "The guest took the place of one Rh atom in the top layer: in the terrace's middle, in the step's edge, or in its foot, which is the lower terrace's first bare row. It was also added against the step, where the next row would begin, and in each sort of hollow in the terrace's middle. Those slabs have one more Rh atom, which is counted at the bulk metal's energy, as if it came from a kink. Deeper sites, kinks and pairs of guests weren't tried, and any of them may lie lower. The binding is the lowest energy in the terrace's middle less the lowest at the step, so a positive one means that the guest gathers at steps. The ratio of occupancies is the Boltzmann factor of that alone, for dilute guests in equilibrium. The change in the step's energy is for moving one guest from the terraces to each 8.0 Å of step. Distances are PBEsol's, with the edge and the terrace's plane taken at the unrelaxed sites, and neighbours' coordinates are along the step, across it towards the lower terrace, and up from the terrace. A change in the work function is from the clean slab's, is converged only to about 0.04 eV, and is left out where a run's density hadn't settled enough for that.", "known_errors": "This method missed our check against 30 observations of whether a guest gathers at steps, which asked it to beat always guessing steps. The sign of r²SCAN+rVV10's binding was right in 27 of the 29 that it was run on, and PBEsol's and RPBE's in 28 of 30, exactly as many as by that guess. Every wrong sign was that of a binding within about 0.06 eV of zero, and r²SCAN+rVV10's for Fe in Pt compared unlike magnetic states. The test is weak: only two of the observed guests stay on terraces, several were seen as rows and not as single atoms, and it doesn't test the binding's size. Those counts are for our usual k-mesh. On a denser one, r²SCAN+rVV10's binding of S on Cu(100) goes from just under zero to 0.02 eV, which makes that sign wrong too. The cell's size is the largest numerical error that we found. In PBEsol tests of guests on Cu, Mo and Ru, terraces about 1.5 times as wide moved the binding by 0.01 to 0.12 eV, which is 5 to 40% of those over 0.1 eV. From five to seven layers, that of Cu in Mo ranged from 0.30 to 0.35 eV. From five to eight, that of In in Cu fell from 0.13 to 0.09 eV, though on a denser k-mesh only from 0.11 to 0.10. Denser meshes moved four guests' bindings by at most 0.02 eV (17%), but that of S on a thinner slab of Cu(100) from 0.03 to 0.06 eV. For 40 guests on Cu and Ag that we chose for their sensitivity to the mesh, one 1.4 times as dense each way as our usual one moved the bindings by a median of 0.03 eV and by at most 0.05 eV, and those over 0.1 eV by 4 to 30%. On Al, a mesh 1.7 times as dense each way as our usual one moved them by up to 0.05 eV, which took that of Ag from 0.25 to 0.20 eV (20%). Relaxing in each method moved those of In and O on Cu, which have no spin, by under 0.01 eV (5%). In r²SCAN+rVV10 it lowered that of Mo in Cu, whose moment differs between methods, by 0.03 eV (19%). Randomly moved starts found no lower site in four cases.", "binding_to_the_step_eV": {"r²SCAN+rVV10": 0.36, "PBEsol": 0.38, "RPBE": 0.37}, "agreement": "The methods agree on its sign, and their range is 5% of their mean.", "energies_relative_to_that_in_the_terrace_eV": {"in the edge": {"r²SCAN+rVV10": -0.36, "PBEsol": -0.38, "RPBE": -0.36}, "in the foot": {"r²SCAN+rVV10": 0.76, "PBEsol": 0.76, "RPBE": 0.74}, "added against the step": {"r²SCAN+rVV10": -0.29, "PBEsol": -0.31, "RPBE": -0.37}, "added on the terrace": {"r²SCAN+rVV10": 0.28, "PBEsol": 0.27, "RPBE": 0.0}}, "lowest_at_the_step": {"r²SCAN+rVV10": "in the edge", "PBEsol": "in the edge", "RPBE": "added against the step, or in the edge, within 0.05 eV"}, "check_of_the_k_mesh": "On the relaxations' mesh, which is about 1.5 times as coarse each way, PBEsol's binding changes by +7 meV (2%), and its energies relative to the terrace by up to 13 meV. The values' own mesh usually errs by much less.", "log10_of_the_ratio_of_the_best_step_site's_occupancy_to_the_best_terrace_site's": {"25 °C": {"r²SCAN+rVV10": 6.0, "PBEsol": 6.3, "RPBE": 6.3}, "200 °C": {"r²SCAN+rVV10": 3.8, "PBEsol": 4.0, "RPBE": 3.9}, "400 °C": {"r²SCAN+rVV10": 2.7, "PBEsol": 2.8, "RPBE": 2.8}}, "change_in_the_step's_energy_at_this_coverage_meV_per_ang": {"r²SCAN+rVV10": -44, "PBEsol": -47, "RPBE": -45}, "clean_step_energy_from_thicker_slabs_meV_per_ang": {"r²SCAN+rVV10": 191, "PBEsol": 195, "RPBE": 148}, "sites": [{"site": 1, "place": "in the terrace", "nearest_atoms": "6 Rh of the terrace at 2.73 to 2.74 Å and 3 Rh beneath the surface at 2.90 to 2.91 Å", "above_the_terrace's_plane_ang": 0.29, "energy_relative_to_that_in_the_terrace_eV": {"r²SCAN+rVV10": 0.0, "PBEsol": 0.0, "RPBE": 0.0}, "neighbours_from_the_guest_ang": ["Rh 1.36 -2.34 -0.33", "Rh -1.36 -2.34 -0.33", "Rh 1.35 2.35 -0.36", "Rh -1.35 2.35 -0.36", "Rh 2.72 -0.01 -0.35", "Rh -2.72 -0.01 -0.35", "Rh 1.32 0.75 -2.47", "Rh -1.32 0.75 -2.47", "Rh 0.00 -1.55 -2.47"]}, {"site": 2, "place": "in the edge", "nearest_atoms": "2 Rh of the edge at 2.74 Å, 2 Rh of the foot at 2.77 Å, 2 Rh of the terrace at 2.79 Å and 1 Rh beneath the surface at 2.83 Å", "beyond_the_edge_ang": 0.06, "above_the_edge_ang": 0.14, "energy_relative_to_that_in_the_terrace_eV": {"r²SCAN+rVV10": -0.36, "PBEsol": -0.38, "RPBE": -0.36}, "neighbours_from_the_guest_ang": ["Rh 2.73 -0.19 -0.25", "Rh -2.73 -0.19 -0.25", "Rh -1.34 0.73 -2.31", "Rh 1.34 0.73 -2.31", "Rh -1.34 -2.43 -0.21", "Rh 1.34 -2.43 -0.21", "Rh 0.00 -1.61 -2.33"]}, {"site": 3, "place": "in the foot", "nearest_atoms": "2 Rh of the edge at 2.66 Å, 2 Rh of the terrace at 2.67 Å, 2 Rh of the foot at 2.71 Å and 5 Rh beneath the surface at 2.76 to 2.85 Å", "beyond_the_edge_ang": 0.87, "above_the_edge_ang": -2.05, "energy_relative_to_that_in_the_terrace_eV": {"r²SCAN+rVV10": 0.76, "PBEsol": 0.76, "RPBE": 0.74}, "neighbours_from_the_guest_ang": ["Rh 1.37 -1.06 2.02", "Rh -1.37 -1.06 2.02", "Rh 1.37 2.29 -0.18", "Rh -1.37 2.29 -0.18", "Rh 2.71 -0.07 -0.07", "Rh -2.71 -0.07 -0.07", "Rh 1.35 0.64 -2.32", "Rh -1.35 0.64 -2.32", "Rh 1.34 -2.44 -0.14", "Rh -1.34 -2.44 -0.14", "Rh 0.00 -1.67 -2.31"]}, {"site": 4, "place": "added against the step", "nearest_atoms": "1 Rh of the foot at 2.71 Å, 2 Rh of the terrace at 2.74 Å and 2 Rh of the edge at 2.78 Å", "beyond_the_edge_ang": 2.32, "above_the_edge_ang": 0.03, "energy_relative_to_that_in_the_terrace_eV": {"r²SCAN+rVV10": -0.29, "PBEsol": -0.31, "RPBE": -0.37}, "neighbours_from_the_guest_ang": ["Rh 0.00 -1.56 -2.23", "Rh -1.35 0.78 -2.25", "Rh 1.35 0.78 -2.25", "Rh -1.35 -2.43 -0.11", "Rh 1.35 -2.43 -0.11"]}, {"site": 5, "place": "added on the terrace, in an fcc hollow", "nearest_atoms": "3 Rh of the terrace at 2.68 to 2.69 Å", "above_the_terrace's_plane_ang": 2.1, "energy_relative_to_that_in_the_terrace_eV": {"r²SCAN+rVV10": 0.28, "PBEsol": 0.27, "RPBE": 0.0}, "neighbours_from_the_guest_ang": ["Rh 1.37 0.78 -2.17", "Rh -1.37 0.78 -2.17", "Rh 0.00 -1.60 -2.16"]}, {"site": 6, "place": "added on the terrace, in an hcp hollow", "nearest_atoms": "3 Rh of the terrace at 2.68 to 2.69 Å", "above_the_terrace's_plane_ang": 2.12, "energy_above_this_place's_lowest_in_the_relaxations_eV": {"PBEsol": 0.03}}], "clean_slab_in_PBEsol": {"work_function_eV": 5.08, "atom_of_the_terrace": {"neighbours_within_3.2_ang": 9, "filled_d_states'_centre_relative_to_the_Fermi_level_eV": -2.54}, "atom_of_the_foot": {"neighbours_within_3.2_ang": 11, "filled_d_states'_centre_relative_to_the_Fermi_level_eV": -2.91}, "atom_of_the_edge": {"neighbours_within_3.2_ang": 7, "filled_d_states'_centre_relative_to_the_Fermi_level_eV": -2.35}}, "bulk_lattices_ang": {"r²SCAN+rVV10": {"a": 3.795}, "PBEsol": {"a": 3.774}, "RPBE": {"a": 3.848}}, "doubts": ["This metal is nearly magnetic, and spin wasn't tried, so r²SCAN+rVV10's values may not be of its lowest state."], "run_times": ["r²SCAN+rVV10 fit of a bulk lattice, in VASP (1 atoms): 94 s on 16 vCPUs (AMD EPYC).", "PBEsol fit of a bulk lattice, in VASP (1 atoms): 28 s on 16 vCPUs (Intel Xeon).", "RPBE fit of a bulk lattice, in VASP (1 atoms): 28 s on 16 vCPUs (AMD EPYC).", "PBEsol relaxation of a slab, in VASP (27 atoms): 753 s on 16 vCPUs (AMD EPYC).", "PBEsol relaxation of a slab, in VASP, 6 runs (81 to 82 atoms): 551 to 1,193 s each on 32 vCPUs (AMD EPYC, Intel Xeon).", "PBEsol single point of a slab, in VASP, 7 runs (81 to 82 atoms): 611 to 1,121 s each on 32 vCPUs (AMD EPYC, Intel Xeon).", "r²SCAN+rVV10 single point of a slab, in VASP, 5 runs (81 to 82 atoms): 1,215 to 1,775 s each on 32 vCPUs (AMD EPYC, Intel Xeon).", "RPBE single point of a slab, in VASP, 5 runs (81 to 82 atoms): 711 to 1,499 s each on 32 vCPUs (AMD EPYC)."]}